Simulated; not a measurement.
{"title": "Ordered monolayers of R–SH (R = octadecyl) on bare RuO₂(110)", "method": "Plane-wave PAW DFT in VASP 6.6.1, at 0 K with no vibrations. rev-vdW-DF2 relaxed the structures, and r²SCAN+rVV10, optB88-vdW and BEEF-vdW are single points on those. The three vdW-DFs use VASP's recommended PAW datasets at 500 eV, and r²SCAN+rVV10 harder ones at 600 eV. The single points have real-space projectors, a dipole correction and on a metal a finer mesh of k-points than the relaxations. Smearing is Gaussian, of 0.15 eV on a metal and otherwise 0.03, and energies are extrapolated to none. At each density, rigid molecules with extended chains were packed from random starts, the learned potential PET-MAD-S with D3 relaxed and varied the best of those, and DFT relaxed the lowest few. The free molecule is the lowest of up to four conformers, with its chain extended. A second search on the potential began from the lowest arrangements of the heads and their protons that it had found with ethyl tails.", "known_errors": "This kind of calculation missed our marks against measured monolayers, each of which was compared at its measured density, or else at the one with the lowest energy per molecule. For 33 layers the change of work function was off by 0.5 to 0.6 eV (69 to 87%, by the functional), mostly too negative, which is about as poor as guessing one value. Only 8 of those were measured from a clean face, and there rev-vdW-DF2 was off by 0.4 eV (56%). The tilts of 22 were off by 23° (109%), mostly too large. The thicknesses of 13 were off by 18%, and the densities of 18 by 19%, both mostly too small. The energies are unchecked. A second, harder search of 55 random layers found a packing over 0.1 eV lower for 3 of them, by up to 0.3 eV (16%). It moved their changes of work function, which depend strongly on the packing, by about 0.14 eV (12%) on average, and by up to 1.6 eV. Finer k-points moved 16 layers' energies by at most 0.02 eV (0.3% on average). The layer is a perfect crystal with at most three molecules in its cell, on a flat face. So small a cell can space the heads unevenly, which overstates a layer's crowding. A real layer has disordered chains, domains and pinholes, and may rebuild the face, as thiolates do on Cu, Ag and Au by binding adatoms. The search started from the stated form of the head, with acidic protons free to move, so another form may be lower. No barrier to forming the layer, or to its falling apart, was calculated. The energies leave out the entropy that a gas loses on binding, and any solvent, so they don't by themselves say which density forms. ", "face": {"name": "bare RuO₂(110)", "made": "The slab was cut from the bulk crystal, with 3 trilayers. The lowest is held at the bulk's places. It keeps the lattice constants of r²SCAN+rVV10, and was relaxed again in each layer's own cell.", "caveat": "This slab's lowest state is magnetic in r²SCAN+rVV10, and more weakly so in RPBE, which wasn't checked against a measurement. The values here are with no spin."}, "molecule": {"formula": "C₁₈H₃₈S", "smiles": "SCCCCCCCCCCCCCCCCCC", "R": "octadecyl"}, "equation": "R–SH → RS* + H*", "notation": "* marks what is on the face, and a negative energy is downhill from the clean face and the gas. The H* is on one of the face's anions. A tilt is from the face's normal, and the thickness runs from the clean face's highest atom to each molecule's highest, both other than H, and is averaged over the cell's molecules. The change of work function is that of the vacuum level over the face, against that under the slab.", "layers": [{"molecules_per_nm²": 5.1, "area_per_molecule_Å²": 19.6, "molecules_in_the_cell": 2, "k_points": "7×7", "energy_of_the_equation_per_molecule_eV": {"rev-vdW-DF2": -3.2, "r²SCAN+rVV10": -3.34, "optB88-vdW": -3.84, "BEEF-vdW": -2.56}, "energy_per_area_in_rev-vdW-DF2_eV_per_nm²": -16.3, "change_of_work_function_eV": {"rev-vdW-DF2": -2.07, "r²SCAN+rVV10": -2.06, "optB88-vdW": -2.07, "BEEF-vdW": -2.0}, "work_function_of_the_clean_slab_eV": {"rev-vdW-DF2": 5.68, "r²SCAN+rVV10": 5.61, "optB88-vdW": 5.75, "BEEF-vdW": 5.78}, "tilt_of_each_tail_degrees": [19, 19], "thickness_Å": 22.7, "gauche_bonds_within_the_cell's_tails": 0, "each_molecule's_bonds_to_the_face_Å": ["S–Ru 2.32", "S–Ru 2.32"], "packings_relaxed_with_the_potential": 476, "DFT's_other_packings_above_it_eV_per_molecule": [0.0, 0.01], "doubts": ["Some of these results are doubtful; see the notes after them."], "notes_on_the_results": {"doubts": ["A run with spin in rev-vdW-DF2, on the relaxations' k-points, kept 1.1 μB a cell, which the values leave out."]}}, {"molecules_per_nm²": 3.4, "area_per_molecule_Å²": 29.4, "molecules_in_the_cell": 2, "k_points": "5×6", "energy_of_the_equation_per_molecule_eV": {"rev-vdW-DF2": -3.48, "r²SCAN+rVV10": -3.67, "optB88-vdW": -4.13, "BEEF-vdW": -2.76}, "energy_per_area_in_rev-vdW-DF2_eV_per_nm²": -11.8, "change_of_work_function_eV": {"rev-vdW-DF2": -0.94, "r²SCAN+rVV10": -0.87, "optB88-vdW": -0.93, "BEEF-vdW": -0.86}, "work_function_of_the_clean_slab_eV": {"rev-vdW-DF2": 5.68, "r²SCAN+rVV10": 5.62, "optB88-vdW": 5.76, "BEEF-vdW": 5.79}, "tilt_of_each_tail_degrees": [53, 53], "thickness_Å": 15.4, "gauche_bonds_within_the_cell's_tails": 0, "each_molecule's_bonds_to_the_face_Å": ["S–Ru 2.31", "S–Ru 2.31"], "packings_relaxed_with_the_potential": 479, "DFT's_other_packings_above_it_eV_per_molecule": [0.03, 0.04, 0.04], "doubts": ["Some of these results are doubtful; see the notes after them."], "notes_on_the_results": {"doubts": ["A run with spin in rev-vdW-DF2, on the relaxations' k-points, kept 1.8 μB a cell, which the values leave out."]}}, {"molecules_per_nm²": 2.55, "area_per_molecule_Å²": 39.2, "molecules_in_the_cell": 1, "k_points": "7×7", "energy_of_the_equation_per_molecule_eV": {"rev-vdW-DF2": -3.74, "r²SCAN+rVV10": -3.93, "optB88-vdW": -4.39, "BEEF-vdW": -2.9}, "energy_per_area_in_rev-vdW-DF2_eV_per_nm²": -9.5, "change_of_work_function_eV": {"rev-vdW-DF2": -0.74, "r²SCAN+rVV10": -0.67, "optB88-vdW": -0.74, "BEEF-vdW": -0.67}, "work_function_of_the_clean_slab_eV": {"rev-vdW-DF2": 5.67, "r²SCAN+rVV10": 5.6, "optB88-vdW": 5.75, "BEEF-vdW": 5.78}, "tilt_of_each_tail_degrees": [64], "thickness_Å": 11.5, "gauche_bonds_within_the_cell's_tails": 0, "each_molecule's_bonds_to_the_face_Å": ["S–Ru 2.33"], "packings_relaxed_with_the_potential": 235, "DFT's_other_packings_above_it_eV_per_molecule": [0.01, 0.01, 0.17], "doubts": ["Some of these results are doubtful; see the notes after them."], "notes_on_the_results": {"doubts": ["A run with spin in rev-vdW-DF2, on the relaxations' k-points, kept 1.2 μB a cell, which the values leave out."]}}], "between_the_densities": {"molecules_per_nm²_with_the_lowest_energy_per_molecule": {"rev-vdW-DF2": 2.55, "r²SCAN+rVV10": 2.55, "optB88-vdW": 2.55, "BEEF-vdW": 2.55}, "one_density_is_within_0.05_eV_of_the_lowest_in_every_method": true, "energy_of_each_added_molecule_eV": {"from 2.55 to 3.40 per nm²": {"rev-vdW-DF2": -2.7, "r²SCAN+rVV10": -2.9, "optB88-vdW": -3.3, "BEEF-vdW": -2.3}, "from 3.40 to 5.10 per nm²": {"rev-vdW-DF2": -2.6, "r²SCAN+rVV10": -2.7, "optB88-vdW": -3.3, "BEEF-vdW": -2.2}}, "note": "An added molecule's energy is a small difference between two layers, which magnifies their errors several times."}, "structure_of_one_layer": {"molecules_per_nm²": 5.1, "cell_Å": [[5.139, -3.485, 0.0], [3.544, 5.227, 0.0], [0.0, 0.0, 54.0]], "atoms_Å": ["O 2.57 -1.74 1.00 held", "Ru 4.34 0.87 2.23 held", "Ru 3.85 -2.61 2.23 held", "O 6.32 1.02 2.23 held", "O 4.94 -1.02 2.23 held", "O 2.57 -1.74 3.46 held", "O 4.34 0.87 4.16", "Ru 2.57 -1.74 5.38", "Ru 3.06 1.74 5.41", "O 4.55 -1.60 5.39", "O 4.14 3.34 5.39", "O 4.34 0.87 6.65", "O 5.14 -3.49 7.31", "Ru 4.36 0.89 8.67", "Ru 1.29 -0.87 8.52", "O 3.75 2.77 8.63", "O 2.37 0.72 8.63", "O 5.14 -3.49 9.85", "O 0.00 -0.00 1.00 held", "Ru 1.77 2.61 2.23 held", "Ru 1.28 -0.87 2.23 held", "O 3.75 2.76 2.23 held", "O 2.37 0.73 2.23 held", "O 0.00 -0.00 3.46 held", "O 6.91 -0.87 4.16", "Ru 5.14 -3.49 5.38", "Ru 5.63 0.00 5.41", "O 1.97 0.15 5.39", "O 6.71 1.60 5.39", "O 6.91 -0.87 6.65", "O 2.57 -1.73 7.31", "Ru 6.89 -0.88 8.68", "Ru 3.86 -2.61 8.51", "O 6.33 1.04 8.60", "O 4.92 -1.04 8.61", "O 2.58 -1.74 9.85", "S 4.40 0.68 10.99", "C 5.00 2.02 12.10", "C 4.22 2.06 13.41", "C 5.00 2.64 14.60", "C 4.12 2.66 15.84", "C 4.79 3.11 17.14", "C 3.81 3.09 18.31", "C 4.37 3.57 19.65", "C 3.30 3.57 20.74", "C 3.78 4.09 22.10", "C 2.65 4.13 23.13", "C 3.06 4.67 24.50", "C 1.90 4.72 25.49", "C 2.28 5.26 26.87", "C 1.09 5.32 27.83", "C 1.44 5.86 29.21", "C 0.25 5.93 30.16", "C 0.60 6.48 31.54", "C -0.60 6.55 32.49", "H 6.07 1.81 12.27", "H 4.92 2.96 11.55", "H 3.88 1.04 13.69", "H 3.31 2.65 13.26", "H 5.36 3.66 14.36", "H 5.91 2.03 14.78", "H 3.70 1.65 16.00", "H 3.25 3.32 15.65", "H 5.66 2.45 17.36", "H 5.20 4.13 17.02", "H 2.93 3.71 18.05", "H 3.42 2.06 18.43", "H 4.78 4.59 19.53", "H 5.22 2.93 19.95", "H 2.44 4.18 20.40", "H 2.91 2.54 20.87", "H 4.19 5.11 21.97", "H 4.61 3.46 22.47", "H 1.82 4.75 22.74", "H 2.24 3.11 23.25", "H 3.88 4.04 24.92", "H 3.49 5.68 24.38", "H 1.09 5.35 25.06", "H 1.47 3.70 25.60", "H 2.72 6.27 26.76", "H 3.07 4.62 27.31", "H 0.65 4.31 27.93", "H 0.30 5.96 27.38", "H 2.23 5.22 29.66", "H 1.89 6.87 29.11", "H -0.54 6.56 29.71", "H -0.19 4.92 30.27", "H 1.04 7.49 31.43", "H 1.40 5.86 31.99", "H -0.32 6.98 33.46", "H -1.01 5.54 32.67", "H -1.40 7.17 32.06", "S 1.67 2.85 10.99", "C 1.02 1.59 12.16", "C 0.61 2.29 13.46", "C 0.54 1.41 14.71", "C 0.09 2.28 15.89", "C 0.13 1.65 17.28", "C -0.29 2.66 18.35", "C -0.32 2.13 19.78", "C -0.76 3.19 20.78", "C -0.90 2.69 22.21", "C -1.39 3.78 23.17", "C -1.62 3.29 24.60", "C -2.13 4.38 25.53", "C -2.42 3.89 26.95", "C -2.94 4.98 27.88", "C -3.25 4.49 29.29", "C -3.77 5.58 30.22", "C -4.11 5.07 31.62", "C -4.63 6.17 32.55", "H 0.18 1.09 11.67", "H 1.83 0.86 12.31", "H -0.38 2.75 13.30", "H 1.31 3.12 13.67", "H 1.53 0.97 14.92", "H -0.16 0.57 14.56", "H -0.94 2.64 15.69", "H 0.72 3.19 15.91", "H -0.54 0.76 17.31", "H 1.15 1.28 17.49", "H 0.40 3.53 18.30", "H -1.29 3.05 18.09", "H 0.69 1.75 20.06", "H -1.00 1.26 19.83", "H -0.05 4.04 20.75", "H -1.74 3.61 20.45", "H 0.07 2.30 22.57", "H -1.61 1.84 22.23", "H -0.67 4.62 23.18", "H -2.34 4.20 22.78", "H -2.34 2.45 24.59", "H -0.67 2.87 25.00", "H -1.40 5.21 25.57", "H -3.06 4.81 25.11", "H -1.49 3.46 27.38", "H -3.15 3.06 26.91", "H -3.86 5.42 27.44", "H -2.20 5.81 27.93", "H -3.99 3.67 29.23", "H -2.33 4.04 29.73", "H -3.03 6.39 30.29", "H -4.68 6.04 29.78", "H -3.21 4.60 32.07", "H -4.87 4.27 31.54", "H -4.89 5.77 33.55", "H -5.53 6.65 32.14", "H -3.87 6.96 32.70", "H 4.69 -4.16 10.42", "H 3.03 -1.09 10.44"]}, "run_times": ["rev-vdW-DF2 relaxation of a molecule in VASP, with the learned potential PET-MAD-S choosing the steps, 2 runs (57 atoms): 484 to 577 s each on 32 vCPUs (AMD EPYC).", "single points of a molecule in VASP, in rev-vdW-DF2, optB88-vdW, BEEF-vdW (57 atoms): 556 s on 32 vCPUs (AMD EPYC).", "single points of a molecule in VASP, in r²SCAN+rVV10 (57 atoms): 564 s on 32 vCPUs (AMD EPYC).", "search over packings with the learned potential PET-MAD-S and D3, 12 runs (54 to 168 atoms): 318 to 1,761 s each on 32 vCPUs (AMD EPYC, Intel Xeon).", "rev-vdW-DF2 relaxation in VASP, with the learned potential PET-MAD-S choosing the steps, 14 runs (54 to 168 atoms): 2,766 to 15,218 s each on 32 vCPUs (AMD EPYC, Intel Xeon).", "rev-vdW-DF2 relaxation in VASP, with the learned potential PET-MAD-S choosing the steps, 4 runs (36 atoms): 2,344 to 3,014 s each on 16 vCPUs (AMD EPYC, Intel Xeon).", "single points in VASP, in rev-vdW-DF2, optB88-vdW, BEEF-vdW, 7 runs (54 to 168 atoms): 4,946 to 13,346 s each on 32 vCPUs (AMD EPYC, Intel Xeon).", "single points in VASP, in r²SCAN+rVV10, 6 runs (36 to 168 atoms): 4,256 to 14,963 s each on 32 vCPUs (AMD EPYC, Intel Xeon).", "single points in VASP, in rev-vdW-DF2, with spin, 3 runs (93 to 168 atoms): 2,201 to 7,022 s each on 32 vCPUs (AMD EPYC, Intel Xeon).", "single points in VASP, in rev-vdW-DF2, optB88-vdW, BEEF-vdW, 2 runs (36 atoms): 5,122 to 5,223 s each on 16 vCPUs (AMD EPYC, Intel Xeon).", "search over packings with the learned potential PET-MAD-S and D3, 6 runs (45 to 93 atoms): 127 to 448 s each on 16 vCPUs (AMD EPYC, Intel Xeon)."]}